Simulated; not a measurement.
{"series": "The (100) films of Cu (fcc), with N on the upper face", "what_changes": "the thickness", "about": "These values are gathered from the members' own records, and the series may have further members that aren't given here. A pair of members is compared in the methods that have both. The methods disagree on it if two put it in opposite orders, each by more than any stated margin, and it's otherwise too close to tell if one is within that margin. Signs are counted likewise. A percentage is null where the mean size is within the margin. Agreement between methods doesn't show that they're right.", "quantities": [{"quantity": "the ballistic conductance per area along [011], in 1/(fΩ m²)", "methods_and_checks": ["Plane-wave DFT in VASP, for perfect, free-standing cuts through the crystal, relaxed in r²SCAN, and scaled to each other method's lattice. The cover has one atom in every 2 repeats of the bare film, or 7.8 per nm². It's perfectly ordered, so it changes the bands but scatters nothing. Its atoms lie 3.6 Å apart, in rows that are 3.6 Å apart and run at 45° to [011] and 0° to [001]. Sizes are nominal. The ballistic conductance counts the open channels at 300 K, and isn't a resistivity. It hasn't been checked against measurements."], "members": [{"member": "0.72 nm, of Cu8N", "note": "In r²SCAN the cover is unstable to its molecules at this coverage.", "r²SCAN": 0.534, "PBEsol": 0.565, "RPBE": 0.487}, {"member": "1.07 nm, of Cu12N", "note": "In r²SCAN the cover is unstable to its molecules at this coverage.", "r²SCAN": 0.69, "PBEsol": 0.681, "RPBE": 0.652}], "agreement": {"margin": 0.04, "all methods": {"on_each_member's_sign": {"agree": 2, "disagree": 0}, "on_each_pair's_order": {"agree": 1, "disagree": 0}}, "PBEsol against r²SCAN": {"on_each_member's_sign": {"agree": 2, "disagree": 0}, "on_each_pair's_order": {"agree": 1, "disagree": 0}, "mean_difference": 0.011, "mean_absolute_difference_as_percent_of_the_mean_size": 3.3, "mean_absolute_difference_in_changes_between_members_as_percent_of_their_mean_size": 25.6}, "RPBE against r²SCAN": {"on_each_member's_sign": {"agree": 2, "disagree": 0}, "on_each_pair's_order": {"agree": 1, "disagree": 0}, "mean_difference": -0.0425, "mean_absolute_difference_as_percent_of_the_mean_size": 6.9, "mean_absolute_difference_in_changes_between_members_as_percent_of_their_mean_size": 5.8}}}, {"quantity": "the ballistic conductance per area along [001], in 1/(fΩ m²)", "methods_and_checks": ["Plane-wave DFT in VASP, for perfect, free-standing cuts through the crystal, relaxed in r²SCAN, and scaled to each other method's lattice. The cover has one atom in every 2 repeats of the bare film, or 7.8 per nm². It's perfectly ordered, so it changes the bands but scatters nothing. Its atoms lie 3.6 Å apart, in rows that are 3.6 Å apart and run at 45° to [011] and 0° to [001]. Sizes are nominal. The ballistic conductance counts the open channels at 300 K, and isn't a resistivity. It hasn't been checked against measurements."], "members": [{"member": "0.72 nm, of Cu8N", "note": "In r²SCAN the cover is unstable to its molecules at this coverage.", "r²SCAN": 0.558, "PBEsol": 0.583, "RPBE": 0.504}, {"member": "1.07 nm, of Cu12N", "note": "In r²SCAN the cover is unstable to its molecules at this coverage.", "r²SCAN": 0.657, "PBEsol": 0.652, "RPBE": 0.624}], "agreement": {"margin": 0.03, "all methods": {"on_each_member's_sign": {"agree": 2, "disagree": 0}, "on_each_pair's_order": {"agree": 1, "disagree": 0}}, "PBEsol against r²SCAN": {"on_each_member's_sign": {"agree": 2, "disagree": 0}, "on_each_pair's_order": {"agree": 1, "disagree": 0}, "mean_difference": 0.01, "mean_absolute_difference_as_percent_of_the_mean_size": 2.5, "mean_absolute_difference_in_changes_between_members_as_percent_of_their_mean_size": 30.3}, "RPBE against r²SCAN": {"on_each_member's_sign": {"agree": 2, "disagree": 0}, "on_each_pair's_order": {"agree": 1, "disagree": 0}, "mean_difference": -0.0435, "mean_absolute_difference_as_percent_of_the_mean_size": 7.2, "mean_absolute_difference_in_changes_between_members_as_percent_of_their_mean_size": 21.2}}}, {"quantity": "the adsorption energy over half a molecule, in eV", "methods_and_checks": ["Plane-wave DFT in VASP, for perfect, free-standing cuts through the crystal, relaxed in r²SCAN, and scaled to each other method's lattice. The cover has one atom in every 2 repeats of the bare film, or 7.8 per nm². It's perfectly ordered, so it changes the bands but scatters nothing. Its atoms lie 3.6 Å apart, in rows that are 3.6 Å apart and run at 45° to [011] and 0° to [001]. Sizes are nominal. The ballistic conductance counts the open channels at 300 K, and isn't a resistivity. It hasn't been checked against measurements."], "members": [{"member": "0.72 nm, of Cu8N", "note": "In r²SCAN the cover is unstable to its molecules at this coverage.", "r²SCAN": 0.07, "PBEsol": -0.01, "RPBE": 0.56}, {"member": "1.07 nm, of Cu12N", "note": "In r²SCAN the cover is unstable to its molecules at this coverage.", "r²SCAN": 0.09, "PBEsol": 0.0, "RPBE": 0.58}], "agreement": {"margin": 0.03, "all methods": {"on_each_member's_sign": {"agree": 0, "disagree": 0, "too_close_to_tell": 2}, "on_each_pair's_order": {"agree": 0, "disagree": 0, "too_close_to_tell": 1}}, "PBEsol against r²SCAN": {"on_each_member's_sign": {"agree": 0, "disagree": 0, "too_close_to_tell": 2}, "on_each_pair's_order": {"agree": 0, "disagree": 0, "too_close_to_tell": 1}, "mean_difference": -0.085, "mean_absolute_difference_as_percent_of_the_mean_size": 106.2, "mean_absolute_difference_in_changes_between_members_as_percent_of_their_mean_size": null}, "RPBE against r²SCAN": {"on_each_member's_sign": {"agree": 2, "disagree": 0}, "on_each_pair's_order": {"agree": 0, "disagree": 0, "too_close_to_tell": 1}, "mean_difference": 0.49, "mean_absolute_difference_as_percent_of_the_mean_size": 612.5, "mean_absolute_difference_in_changes_between_members_as_percent_of_their_mean_size": null}}}]}